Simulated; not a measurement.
{"series": "Adsorption of the compounds SiX4 on GaN(0001), with NH₂ on three in four of the top Ga atoms and NH₃ on the rest", "what_changes": "the ligands", "about": "These values are gathered from the members' own records, and the series may have further members that aren't given here. A pair of members is compared in the methods that have both. The methods disagree on it if two put it in opposite orders, each by more than any stated margin, and it's otherwise too close to tell if one is within that margin. Signs are counted likewise. A percentage is null where the mean size is within the margin. Agreement between methods doesn't show that they're right.", "quantities": [{"quantity": "adsorption energy, in eV", "methods_and_checks": ["Plane-wave PAW DFT, with one adsorbate in a periodic slab's cell. A learned potential proposed the poses, r²SCAN+rVV10 relaxed the best, and the other functionals took its lowest structure, which they relaxed again on metals and left as it was elsewhere, so another form may be lower in them. Each value is for the lowest structure found in which the adsorbate stays whole, counted from the clean slab and the free adsorbate, and is negative for binding. A member that reacted in every start, or in effect in its lowest structure, is missing. Reactions weren't searched for and no barrier was calculated, so a member with no remark on a lower product may be only metastable too. Members can also differ in their cell, as each one's coverage shows, and unlike surfaces in their slab's thickness and in how fully they're ended."], "members": [{"member": "SiH4", "note": "1.0 per nm²; no bond to the surface; its class is unchecked against measurements", "r²SCAN+rVV10": -0.23, "rev-vdW-DF2": -0.19, "RPBE-D3": -0.21, "HSE06-D3": -0.26, "ωB97M-V": -0.25}, {"member": "SiF4", "note": "1.0 per nm²; no bond to the surface; its class is unchecked against measurements", "r²SCAN+rVV10": -0.35, "rev-vdW-DF2": -0.23, "RPBE-D3": -0.25, "HSE06-D3": -0.3, "ωB97M-V": -0.33}, {"member": "SiCl4", "note": "1.0 per nm²; no bond to the surface; the search also met a lower product of a reaction, at -1.59 eV in r²SCAN+rVV10; its class is unchecked against measurements", "r²SCAN+rVV10": -0.41, "rev-vdW-DF2": -0.34, "RPBE-D3": -0.37, "HSE06-D3": -0.47, "ωB97M-V": -0.45}, {"member": "SiMe4", "note": "1.0 per nm²; no bond to the surface; its class is unchecked against measurements", "r²SCAN+rVV10": -0.35, "rev-vdW-DF2": -0.31, "RPBE-D3": -0.37, "HSE06-D3": -0.4, "ωB97M-V": -0.38}, {"member": "Si(OEt)4", "note": "1.0 per nm²; no bond to the surface; its class is unchecked against measurements", "r²SCAN+rVV10": -0.88, "rev-vdW-DF2": -0.74, "RPBE-D3": -0.85, "HSE06-D3": -0.87, "ωB97M-V": -0.96}], "agreement": {"margin": 0.05, "all methods": {"on_each_member's_sign": {"agree": 5, "disagree": 0}, "on_each_pair's_order": {"agree": 7, "disagree": 0, "too_close_to_tell": 3}}, "rev-vdW-DF2 against r²SCAN+rVV10": {"on_each_member's_sign": {"agree": 5, "disagree": 0}, "on_each_pair's_order": {"agree": 7, "disagree": 0, "too_close_to_tell": 3}, "mean_difference": 0.082, "mean_absolute_difference_as_percent_of_the_mean_size": 18.5, "mean_absolute_difference_in_changes_between_members_as_percent_of_their_mean_size": 20.6}, "RPBE-D3 against r²SCAN+rVV10": {"on_each_member's_sign": {"agree": 5, "disagree": 0}, "on_each_pair's_order": {"agree": 7, "disagree": 0, "too_close_to_tell": 3}, "mean_difference": 0.034, "mean_absolute_difference_as_percent_of_the_mean_size": 9.5, "mean_absolute_difference_in_changes_between_members_as_percent_of_their_mean_size": 19.1}, "HSE06-D3 against r²SCAN+rVV10": {"on_each_member's_sign": {"agree": 5, "disagree": 0}, "on_each_pair's_order": {"agree": 8, "disagree": 0, "too_close_to_tell": 2}, "mean_difference": -0.016, "mean_absolute_difference_as_percent_of_the_mean_size": 9.0, "mean_absolute_difference_in_changes_between_members_as_percent_of_their_mean_size": 20.6}, "ωB97M-V against r²SCAN+rVV10": {"on_each_member's_sign": {"agree": 5, "disagree": 0}, "on_each_pair's_order": {"agree": 9, "disagree": 0, "too_close_to_tell": 1}, "mean_difference": -0.03, "mean_absolute_difference_as_percent_of_the_mean_size": 8.6, "mean_absolute_difference_in_changes_between_members_as_percent_of_their_mean_size": 16.2}}}]}